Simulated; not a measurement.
{"series": "Paramagnetic pairs with an interstitial F in SiGe, ordered as zinc blende (the real alloy is random), at the charge -1", "what_changes": "its partner (a small v is a vacancy)", "about": "These values are gathered from the members' own records, and the series may have further members that aren't given here. A pair of members is compared in the methods that have both. The methods disagree on it if two put it in opposite orders, each by more than any stated margin, and it's otherwise too close to tell if one is within that margin. Signs are counted likewise. A percentage is null where the mean size is within the margin. Agreement between methods doesn't show that they're right.", "quantities": [{"quantity": "the principal hyperfine coupling of ⁷³Ge, for the shell and along the axis where it's largest in HSE06, in MHz", "methods_and_checks": ["These are calculated by DFT in VASP, in HSE06, a dielectric-dependent PBE0, r²SCAN and PBEsol, all at HSE06's static structure, with no spin–orbit coupling. Even in the hybrids, a small isotropic part can be off by tens of per cent or more for that reason, as each record's tests on radicals show. Each cell has one k-point. For the same spin density a coupling goes as 1/S. Against measured couplings, HSE06's median error in size was 7% for nuclei other than transition-metal guests' own, which passed our check, and 39% for those, which missed it: d³ and d⁵ ions were too small, and the d⁷ and d⁸ ions of Co, Ni and Cu too large."], "members": [{"member": "B_Ge, S = 1/2", "note": "never the lowest charge; its spin is spread widely", "HSE06": -97.5, "DD-PBE0": -85.6, "r²SCAN": -94.1, "PBEsol": -75.5}, {"member": "B_Si, S = 1/2", "note": "never the lowest charge; its spin is spread widely", "HSE06": -87.3, "DD-PBE0": -76.3, "r²SCAN": -84.0, "PBEsol": -67.1}, {"member": "v_Ge, S = 1", "HSE06": -132.0, "DD-PBE0": -116.0, "r²SCAN": -123.0, "PBEsol": -98.0}], "agreement": {"margin": 1.0, "all methods": {"on_each_member's_sign": {"agree": 3, "disagree": 0}, "on_each_pair's_order": {"agree": 3, "disagree": 0}}, "DD-PBE0 against HSE06": {"on_each_member's_sign": {"agree": 3, "disagree": 0}, "on_each_pair's_order": {"agree": 3, "disagree": 0}, "mean_difference": 13.0, "mean_absolute_difference_as_percent_of_the_mean_size": 12.3, "mean_absolute_difference_in_changes_between_members_as_percent_of_their_mean_size": 11.2}, "r²SCAN against HSE06": {"on_each_member's_sign": {"agree": 3, "disagree": 0}, "on_each_pair's_order": {"agree": 3, "disagree": 0}, "mean_difference": 5.23, "mean_absolute_difference_as_percent_of_the_mean_size": 5.0, "mean_absolute_difference_in_changes_between_members_as_percent_of_their_mean_size": 12.8}, "PBEsol against HSE06": {"on_each_member's_sign": {"agree": 3, "disagree": 0}, "on_each_pair's_order": {"agree": 3, "disagree": 0}, "mean_difference": 25.4, "mean_absolute_difference_as_percent_of_the_mean_size": 24.1, "mean_absolute_difference_in_changes_between_members_as_percent_of_their_mean_size": 30.9}}}, {"quantity": "the principal hyperfine coupling of ²⁹Si, for the shell and along the axis where it's largest in HSE06, in MHz", "methods_and_checks": ["These are calculated by DFT in VASP, in HSE06, a dielectric-dependent PBE0, r²SCAN and PBEsol, all at HSE06's static structure, with no spin–orbit coupling. Even in the hybrids, a small isotropic part can be off by tens of per cent or more for that reason, as each record's tests on radicals show. Each cell has one k-point. For the same spin density a coupling goes as 1/S. Against measured couplings, HSE06's median error in size was 7% for nuclei other than transition-metal guests' own, which passed our check, and 39% for those, which missed it: d³ and d⁵ ions were too small, and the d⁷ and d⁸ ions of Co, Ni and Cu too large."], "members": [{"member": "B_Ge, S = 1/2", "note": "never the lowest charge; its spin is spread widely. In PBEsol this coupling differs between the one k-point and a mesh by 18% of the larger.", "HSE06": -82.6, "DD-PBE0": -79.3, "r²SCAN": -85.1, "PBEsol": -69.7}, {"member": "B_Si, S = 1/2", "note": "never the lowest charge; its spin is spread widely. In PBEsol this coupling differs between the one k-point and a mesh by 19% of the larger.", "HSE06": -76.4, "DD-PBE0": -73.4, "r²SCAN": -77.7, "PBEsol": -64.4}, {"member": "v_Ge, S = 1", "note": "In PBEsol this coupling differs between the one k-point and a mesh by 31% of the larger.", "HSE06": -18.2, "DD-PBE0": -16.8, "r²SCAN": -19.7, "PBEsol": -14.8}], "agreement": {"margin": 1.0, "all methods": {"on_each_member's_sign": {"agree": 3, "disagree": 0}, "on_each_pair's_order": {"agree": 3, "disagree": 0}}, "DD-PBE0 against HSE06": {"on_each_member's_sign": {"agree": 3, "disagree": 0}, "on_each_pair's_order": {"agree": 3, "disagree": 0}, "mean_difference": 2.57, "mean_absolute_difference_as_percent_of_the_mean_size": 4.3, "mean_absolute_difference_in_changes_between_members_as_percent_of_their_mean_size": 3.0}, "r²SCAN against HSE06": {"on_each_member's_sign": {"agree": 3, "disagree": 0}, "on_each_pair's_order": {"agree": 3, "disagree": 0}, "mean_difference": -1.77, "mean_absolute_difference_as_percent_of_the_mean_size": 3.0, "mean_absolute_difference_in_changes_between_members_as_percent_of_their_mean_size": 1.9}, "PBEsol against HSE06": {"on_each_member's_sign": {"agree": 3, "disagree": 0}, "on_each_pair's_order": {"agree": 3, "disagree": 0}, "mean_difference": 9.43, "mean_absolute_difference_as_percent_of_the_mean_size": 16.0, "mean_absolute_difference_in_changes_between_members_as_percent_of_their_mean_size": 14.8}}}]}